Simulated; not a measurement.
{"material": "R-3m RbYS₂(10-14) on F-43m ScNiSb(110)", "family": "junctions of semiconductors and insulators", "design": {"substrate": "ScNiSb", "film": "RbYS2", "fit": 1}, "method": "One abrupt interface between two stoichiometric slabs in vacuum, at 0 K, with the film strained to the substrate. Indices are on the axes of each space group's standard setting. Each crystal was relaxed beforehand in r²SCAN+rVV10 in VASP. The learned potential PET-MAD ranked its faces and endings, and with D3 chose the arrangement, and but for magnetic metals and some other magnets set the film's thinning and inner displacements and each slab's far face, which DFT holds as they are. r²SCAN+rVV10 in our DFT code (PAW, 480 eV, dipole correction) relaxed up to 6 Å on each side of the interface, and the same atoms of each slab alone, for up to three pairs of endings. The values are those of the pair with the highest work of separation less the cost of its two cuts, which is the potential's less what the bare slabs gain in DFT. Band edges are those of the unstrained bulk crystals in HSE06, plus any spin–orbit shift from r²SCAN in VASP, lined up by the atoms' potentials in each slab's middle, and followed to the interface along any field there.", "check_against_measurements": {"summary": "The valence offsets were compared with published measurements on 103 pairs, whatever face was measured, and the conduction offsets on 40, many of them derived from measured gaps. They were 0.91 and 0.93 eV off (root mean square). Half of the valence offsets were within 0.38 eV, but 19 missed by over 1 eV, and the worst by 3.9 eV. Sorted afterwards, those with a face that is said to be made neutral by a partly filled plane, or with a warning of a field, did no better than predicting no change, and those with a gap of over 6 eV were about 1.2 eV off. The work and the dipole are unchecked. About a fifth of the library was added after this comparison: most of its magnets, ordered alloys and semimetals, every crystal of over 24 atoms, and those with Pr, Nd or a noble gas.", "properties": {"valence offset": {"bar": "missed, with a mean error in a change of 0.92 eV, against a bar of 0.35 and 1.76 for predicting no change", "least_change_taken_as_resolved": "0.95 eV"}, "conduction offset": {"bar": "missed, with a mean error in a change of 0.70 eV, against a bar of 0.35 and 1.42 for predicting no change", "least_change_taken_as_resolved": "0.95 eV"}}}, "known_limit": "Our DFT code often warns that a k-mesh, which is shifted off Γ, lacks the crystal's symmetry. For 107 bulk crystals with that warning, the HSE06 gaps were within 0.1 eV of VASP's. Its effect on the slabs is untested.", "warnings": ["Nothing tests how far the two crystals would react in time, or whether this interface could be grown. Other faces, endings or oxygen contents can give very different values."], "substrate": {"formula": "ScNiSb", "space_group": "F-43m", "lattice_lengths_A": [6.066, 6.066, 6.066], "face": "(110)", "cells_in_the_ending": 1, "outer_planes_before_relaxing": "ScNiSb, ScNiSb at 2.1 Å", "on_the_relaxed_bare_face": "each element's outermost atom lies at a depth of 0.0 Å for Sb, 0.2 Å for Sc and 0.3 Å for Ni", "hse06_gap_eV": 0.36, "r2scan_rvv10_gap_without_spin_orbit_coupling_eV": 0.35, "spin_orbit_coupling_included": true, "bare_ionisation_energy_eV": 4.02, "bare_electron_affinity_eV": 3.66}, "film": {"formula": "RbYS2", "space_group": "R-3m", "lattice_lengths_A": [4.047, 4.047, 22.85], "face": "(10-14)", "cells_in_the_ending": 1, "outer_planes_before_relaxing": "RbYS, S at 0.4 Å, RbYS at 3.1 Å", "on_the_relaxed_bare_face": "each element's outermost atom lies at a depth of 0.0 Å for Rb, 0.1 Å for S and 0.6 Å for Y", "note": "The lattice lengths are the unstrained crystal's, and the bare levels the strained film's.", "hse06_gap_eV": 3.22, "r2scan_rvv10_gap_without_spin_orbit_coupling_eV": 2.65, "spin_orbit_coupling_included": true, "bare_ionisation_energy_eV": 5.03, "bare_electron_affinity_eV": 1.81}, "fit": "3 cells of RbYS₂(10-14) on 4 of ScNiSb(110), with [20-2-1] along [1-10], in 104.1 Å² and 216 atoms; the film is strained by −0.1% and −4.0% in the plane and +1.1% along its normal", "values": {"valence_offset_eV": -2.31, "conduction_offset_eV": 0.55, "work_of_separation_J_per_m2": 0.72, "shortest_distance_across_A": 2.42, "interface_dipole_eV": -1.3, "alignment": "straddling (type I), with the lower conduction edge in ScNiSb and the higher valence edge in ScNiSb"}, "standard_errors": {}, "definitions": {"valence_offset_eV": "The film's valence edge less the substrate's.", "conduction_offset_eV": "The film's conduction edge less the substrate's.", "work_of_separation_J_per_m2": "The energy to part the interface into two relaxed slabs, with the film still strained.", "shortest_distance_across_A": "The shortest distance between an atom of the substrate and one of the film.", "interface_dipole_eV": "How far joining raises the film's levels against the substrate's, from where a common vacuum level puts them."}, "search": ["the learned potential PET-MAD, with D3's dispersion, relaxed 32 placings, and has a work of separation of 0.84 J/m² for this one", "ScNiSb ends, before relaxing and in one cell of its face, in ScNiSb, ScNiSb at 2.1 Å", "RbYS₂ ends, before relaxing and in one cell of its face, in RbYS, S at 0.4 Å, RbYS at 3.1 Å"], "other_endings": [], "bonding": "shortest distance across 2.42 Å (S–Ni, the film's atom first); contacts within 1.17 times their covalent radii and 0.7 Å of both atoms' shortest: S–Ni 1.0 per nm² at 2.42 Å, S–Sc 3.8 per nm² at 2.56–3.10 Å, Y–Ni 1.9 per nm² at 3.09–3.18 Å, Y–Sb 1.0 per nm² at 3.13 Å, Rb–Ni 1.9 per nm² at 3.22–3.49 Å, Rb–Sb 1.9 per nm² at 3.50–3.87 Å, Y–Sc 1.0 per nm² at 3.72 Å", "structure": {"cell_A": [[8.578, 0.0, 0.0], [0.0, 12.131, 0.0], [0.0, 0.0, 56.0]], "symbols": "Sc Ni Sb Sc Ni Sb Sc Ni Sb Sc Ni Sb Sc Ni Sb Sc Ni Sb Sc Ni Sb Sc Ni Sb Sc Ni Sb Sc Ni Sb Sc Ni Sb Sc Ni Sb Sc Ni Sb Sc Ni Sb Sc Ni Sb Sc Ni Sb Sc Ni Sb Sc Ni Sb Sc Ni Sb Sc Ni Sb Sc Ni Sb Sc Ni Sb Sc Ni Sb Sc Ni Sb Sc Ni Sb Sc Ni Sb Sc Ni Sb Sc Ni Sb Sc Ni Sb Sc Ni Sb Sc Ni Sb Sc Ni Sb Sc Ni Sb Sc Ni Sb Sc Ni Sb Sc Ni Sb Sc Ni Sb Sc Ni Sb Sc Ni Sb Sc Ni Sb Sc Ni Sb Sc Ni Sb Sc Ni Sb Sc Ni Sb S Rb Y S S Rb Y S S Rb Y S S Rb Y S S Rb Y S S Rb Y S S Rb Y S S Rb Y S S Rb Y S S Rb Y S S Rb Y S S Rb Y S S Rb Y S S Rb Y S S Rb Y S S Rb Y S S Rb Y S S Rb Y S S Rb Y S S Rb Y S S Rb Y S", "substrate_atoms": 132, "positions_from_the_learned_potential_A": [[0.0, 12.1, 6.72], [2.14, 4.45, 6.82], [0.0, 3.01, 6.51], [2.15, 3.03, 8.77], [8.58, 1.51, 8.81], [2.14, 6.08, 8.8], [0.0, 0.0, 10.93], [2.14, 4.55, 10.93], [8.58, 3.03, 10.93], [2.14, 3.03, 13.06], [0.0, 1.52, 13.06], [2.14, 0.0, 13.06], [0.0, 6.07, 15.2], [2.14, 4.55, 15.2], [0.0, 3.03, 15.2], [2.14, 3.03, 17.35], [0.0, 1.52, 17.35], [2.14, 0.0, 17.35], [0.0, 0.0, 19.49], [2.14, 4.55, 19.49], [0.0, 3.03, 19.49], [2.14, 3.03, 21.64], [0.0, 1.52, 21.64], [2.14, 0.0, 21.64], [0.01, 12.11, 23.77], [2.15, 4.55, 23.74], [8.57, 3.02, 23.74], [2.15, 3.03, 25.84], [8.56, 1.47, 25.82], [2.13, 0.02, 25.97], [8.39, 0.07, 28.21], [2.18, 4.52, 27.8], [0.05, 3.02, 27.88], [0.0, 6.03, 6.72], [2.14, 10.52, 6.82], [0.0, 9.08, 6.51], [2.15, 9.09, 8.77], [8.58, 7.57, 8.81], [2.14, 0.01, 8.8], [0.0, 6.07, 10.93], [2.14, 10.61, 10.93], [8.58, 9.1, 10.93], [2.14, 9.1, 13.06], [0.0, 7.58, 13.06], [2.14, 6.07, 13.06], [0.0, 12.13, 15.2], [2.14, 10.62, 15.2], [0.0, 9.1, 15.2], [2.14, 9.1, 17.35], [0.0, 7.58, 17.35], [2.14, 6.07, 17.35], [0.0, 6.07, 19.49], [2.14, 10.62, 19.49], [0.0, 9.1, 19.49], [2.14, 9.1, 21.64], [0.0, 7.58, 21.64], [2.14, 6.07, 21.64], [8.57, 6.06, 23.77], [2.14, 10.62, 23.78], [8.57, 9.1, 23.76], [2.15, 9.12, 25.93], [8.57, 7.59, 25.86], [2.18, 6.12, 25.87], [0.05, 6.03, 27.96], [2.11, 10.52, 27.91], [8.51, 9.12, 28.09], [4.29, 12.1, 6.72], [6.43, 4.45, 6.82], [4.29, 3.01, 6.51], [6.44, 3.03, 8.77], [4.29, 1.51, 8.81], [6.43, 6.08, 8.8], [4.29, 0.0, 10.93], [6.43, 4.55, 10.93], [4.29, 3.03, 10.93], [6.43, 3.03, 13.06], [4.29, 1.52, 13.06], [6.43, 0.0, 13.06], [4.29, 6.07, 15.2], [6.43, 4.55, 15.2], [4.29, 3.03, 15.2], [6.43, 3.03, 17.35], [4.29, 1.52, 17.35], [6.43, 0.0, 17.35], [4.29, 0.0, 19.49], [6.43, 4.55, 19.49], [4.29, 3.03, 19.49], [6.43, 3.03, 21.64], [4.29, 1.52, 21.64], [6.43, 0.0, 21.64], [4.27, 12.12, 23.78], [6.43, 4.55, 23.77], [4.3, 3.02, 23.76], [6.45, 3.04, 25.9], [4.28, 1.49, 25.88], [6.4, 0.01, 25.92], [4.26, 0.02, 28.23], [6.47, 4.51, 28.07], [4.3, 3.03, 27.98], [4.29, 6.03, 6.72], [6.43, 10.52, 6.82], [4.29, 9.08, 6.51], [6.44, 9.09, 8.77], [4.29, 7.57, 8.81], [6.43, 0.01, 8.8], [4.29, 6.07, 10.93], [6.43, 10.61, 10.93], [4.29, 9.1, 10.93], [6.43, 9.1, 13.06], [4.29, 7.58, 13.06], [6.43, 6.07, 13.06], [4.29, 12.13, 15.2], [6.43, 10.62, 15.2], [4.29, 9.1, 15.2], [6.43, 9.1, 17.35], [4.29, 7.58, 17.35], [6.43, 6.07, 17.35], [4.29, 6.07, 19.49], [6.43, 10.62, 19.49], [4.29, 9.1, 19.49], [6.43, 9.1, 21.64], [4.29, 7.58, 21.64], [6.43, 6.07, 21.64], [4.31, 6.06, 23.76], [6.42, 10.61, 23.76], [4.29, 9.09, 23.77], [6.42, 9.1, 25.93], [4.31, 7.58, 25.91], [6.41, 6.07, 25.95], [4.27, 5.96, 28.18], [6.34, 10.62, 27.98], [4.28, 9.03, 28.15], [2.35, 9.03, 49.39], [8.39, 11.06, 49.49], [4.04, 11.06, 48.91], [5.92, 9.03, 48.89], [4.08, 11.06, 46.27], [1.59, 9.03, 46.16], [5.95, 9.03, 46.13], [7.74, 11.06, 45.88], [5.82, 9.03, 43.36], [3.36, 11.06, 43.1], [7.66, 11.05, 43.1], [0.91, 9.03, 42.85], [7.58, 11.06, 40.33], [5.12, 9.03, 40.08], [0.84, 9.03, 40.08], [2.67, 11.06, 39.82], [0.76, 9.03, 37.31], [6.88, 11.06, 37.06], [2.6, 11.05, 37.06], [4.43, 9.03, 36.8], [2.47, 11.09, 34.31], [8.56, 9.06, 34.29], [4.3, 9.07, 34.13], [6.13, 11.11, 33.83], [4.22, 9.06, 31.51], [1.8, 7.17, 30.86], [6.01, 7.17, 31.32], [7.9, 8.94, 31.34], [2.35, 0.95, 49.39], [8.39, 2.97, 49.49], [4.04, 2.97, 48.91], [5.92, 0.95, 48.89], [4.08, 2.97, 46.27], [1.59, 0.95, 46.16], [5.95, 0.94, 46.13], [7.74, 2.97, 45.88], [5.82, 0.95, 43.36], [3.36, 2.97, 43.1], [7.66, 2.97, 43.1], [0.91, 0.95, 42.85], [7.58, 2.97, 40.33], [5.12, 0.95, 40.08], [0.84, 0.94, 40.08], [2.67, 2.97, 39.82], [0.76, 0.95, 37.31], [6.88, 2.97, 37.06], [2.6, 2.97, 37.06], [4.43, 0.95, 36.8], [2.48, 2.95, 34.24], [8.58, 0.96, 33.96], [4.32, 0.93, 33.97], [6.1, 2.98, 33.44], [4.27, 0.75, 30.97], [1.77, 10.9, 31.09], [6.17, 10.87, 31.02], [7.9, 0.82, 30.65], [2.35, 4.99, 49.39], [8.39, 7.01, 49.49], [4.04, 7.01, 48.91], [5.92, 4.99, 48.89], [4.08, 7.01, 46.27], [1.59, 4.99, 46.16], [5.95, 4.99, 46.13], [7.74, 7.01, 45.88], [5.82, 4.99, 43.36], [3.36, 7.01, 43.1], [7.66, 7.01, 43.1], [0.91, 4.99, 42.85], [7.58, 7.01, 40.33], [5.12, 4.99, 40.08], [0.84, 4.99, 40.08], [2.67, 7.01, 39.82], [0.76, 4.99, 37.31], [6.88, 7.01, 37.06], [2.6, 7.01, 37.06], [4.43, 4.99, 36.8], [2.46, 7.01, 34.29], [0.03, 4.97, 33.95], [4.27, 4.98, 33.98], [6.12, 6.95, 33.94], [4.2, 5.13, 31.11], [1.82, 2.96, 30.87], [5.98, 2.91, 30.65], [7.47, 5.26, 30.08]], "relaxed_positions_A": [[0.0, 12.1, 6.72], [2.14, 4.45, 6.82], [0.0, 3.01, 6.51], [2.15, 3.03, 8.77], [8.58, 1.51, 8.81], [2.14, 6.08, 8.8], [0.0, 0.0, 10.93], [2.14, 4.55, 10.93], [8.58, 3.03, 10.93], [2.14, 3.03, 13.06], [0.0, 1.52, 13.06], [2.14, 0.0, 13.06], [0.0, 6.07, 15.2], [2.14, 4.55, 15.2], [0.0, 3.03, 15.2], [2.14, 3.03, 17.35], [0.0, 1.52, 17.35], [2.14, 0.0, 17.35], [0.0, 0.0, 19.49], [2.14, 4.55, 19.49], [0.0, 3.03, 19.49], [2.14, 3.03, 21.64], [0.0, 1.52, 21.64], [2.14, 0.0, 21.64], [0.0, 12.11, 23.78], [2.15, 4.56, 23.76], [8.58, 3.02, 23.75], [2.17, 3.02, 25.84], [8.57, 1.46, 25.84], [2.13, 0.02, 25.98], [8.44, 0.08, 28.17], [2.18, 4.52, 27.83], [0.05, 3.04, 27.87], [0.0, 6.03, 6.72], [2.14, 10.52, 6.82], [0.0, 9.08, 6.51], [2.15, 9.09, 8.77], [8.58, 7.57, 8.81], [2.14, 0.01, 8.8], [0.0, 6.07, 10.93], [2.14, 10.61, 10.93], [8.58, 9.1, 10.93], [2.14, 9.1, 13.06], [0.0, 7.58, 13.06], [2.14, 6.07, 13.06], [0.0, 12.13, 15.2], [2.14, 10.62, 15.2], [0.0, 9.1, 15.2], [2.14, 9.1, 17.35], [0.0, 7.58, 17.35], [2.14, 6.07, 17.35], [0.0, 6.07, 19.49], [2.14, 10.62, 19.49], [0.0, 9.1, 19.49], [2.14, 9.1, 21.64], [0.0, 7.58, 21.64], [2.14, 6.07, 21.64], [8.58, 6.05, 23.78], [2.15, 10.62, 23.78], [8.58, 9.1, 23.77], [2.17, 9.11, 25.94], [8.58, 7.55, 25.86], [2.17, 6.11, 25.91], [0.0, 6.03, 27.99], [2.15, 10.56, 27.93], [8.56, 9.13, 28.04], [4.29, 12.1, 6.72], [6.43, 4.45, 6.82], [4.29, 3.01, 6.51], [6.44, 3.03, 8.77], [4.29, 1.51, 8.81], [6.43, 6.08, 8.8], [4.29, 0.0, 10.93], [6.43, 4.55, 10.93], [4.29, 3.03, 10.93], [6.43, 3.03, 13.06], [4.29, 1.52, 13.06], [6.43, 0.0, 13.06], [4.29, 6.07, 15.2], [6.43, 4.55, 15.2], [4.29, 3.03, 15.2], [6.43, 3.03, 17.35], [4.29, 1.52, 17.35], [6.43, 0.0, 17.35], [4.29, 0.0, 19.49], [6.43, 4.55, 19.49], [4.29, 3.03, 19.49], [6.43, 3.03, 21.64], [4.29, 1.52, 21.64], [6.43, 0.0, 21.64], [4.28, 12.12, 23.8], [6.44, 4.56, 23.77], [4.3, 3.02, 23.76], [6.45, 3.04, 25.9], [4.3, 1.48, 25.91], [6.42, 0.02, 25.94], [4.27, 0.04, 28.21], [6.48, 4.53, 28.07], [4.31, 3.04, 27.99], [4.29, 6.03, 6.72], [6.43, 10.52, 6.82], [4.29, 9.08, 6.51], [6.44, 9.09, 8.77], [4.29, 7.57, 8.81], [6.43, 0.01, 8.8], [4.29, 6.07, 10.93], [6.43, 10.61, 10.93], [4.29, 9.1, 10.93], [6.43, 9.1, 13.06], [4.29, 7.58, 13.06], [6.43, 6.07, 13.06], [4.29, 12.13, 15.2], [6.43, 10.62, 15.2], [4.29, 9.1, 15.2], [6.43, 9.1, 17.35], [4.29, 7.58, 17.35], [6.43, 6.07, 17.35], [4.29, 6.07, 19.49], [6.43, 10.62, 19.49], [4.29, 9.1, 19.49], [6.43, 9.1, 21.64], [4.29, 7.58, 21.64], [6.43, 6.07, 21.64], [4.3, 6.06, 23.78], [6.43, 10.61, 23.77], [4.29, 9.09, 23.78], [6.43, 9.09, 25.92], [4.31, 7.54, 25.92], [6.43, 6.07, 25.95], [4.3, 5.97, 28.15], [6.38, 10.61, 27.96], [4.32, 9.03, 28.16], [2.31, 9.04, 49.41], [8.35, 11.06, 49.5], [4.0, 11.06, 48.93], [5.88, 9.04, 48.91], [4.04, 11.06, 46.29], [1.55, 9.04, 46.18], [5.91, 9.04, 46.14], [7.7, 11.06, 45.89], [5.78, 9.04, 43.37], [3.32, 11.06, 43.12], [7.62, 11.06, 43.12], [0.87, 9.04, 42.86], [7.54, 11.06, 40.35], [5.08, 9.04, 40.1], [0.8, 9.04, 40.09], [2.63, 11.06, 39.84], [0.72, 9.04, 37.33], [6.84, 11.06, 37.07], [2.56, 11.06, 37.07], [4.39, 9.04, 36.82], [2.44, 11.1, 34.33], [8.53, 9.05, 34.3], [4.26, 9.06, 34.15], [6.1, 11.12, 33.87], [4.16, 9.09, 31.54], [1.76, 7.18, 30.88], [5.95, 7.18, 31.26], [7.83, 8.96, 31.35], [2.31, 0.95, 49.41], [8.35, 2.98, 49.5], [4.0, 2.98, 48.93], [5.88, 0.95, 48.91], [4.04, 2.97, 46.29], [1.55, 0.95, 46.18], [5.91, 0.95, 46.14], [7.7, 2.98, 45.89], [5.78, 0.95, 43.37], [3.32, 2.98, 43.12], [7.62, 2.97, 43.12], [0.87, 0.95, 42.86], [7.54, 2.98, 40.35], [5.08, 0.95, 40.1], [0.8, 0.95, 40.09], [2.63, 2.97, 39.84], [0.72, 0.95, 37.33], [6.84, 2.98, 37.07], [2.56, 2.97, 37.07], [4.39, 0.95, 36.82], [2.45, 2.96, 34.27], [8.55, 0.97, 33.97], [4.29, 0.95, 33.99], [6.07, 2.98, 33.47], [4.22, 0.75, 31.0], [1.73, 10.91, 31.1], [6.11, 10.89, 31.11], [7.85, 0.8, 30.61], [2.31, 5.0, 49.41], [8.35, 7.02, 49.5], [4.0, 7.02, 48.93], [5.88, 5.0, 48.91], [4.04, 7.02, 46.29], [1.55, 5.0, 46.18], [5.91, 4.99, 46.14], [7.7, 7.02, 45.89], [5.78, 5.0, 43.37], [3.32, 7.02, 43.12], [7.62, 7.02, 43.12], [0.87, 5.0, 42.86], [7.54, 7.02, 40.35], [5.08, 5.0, 40.1], [0.8, 4.99, 40.09], [2.63, 7.02, 39.84], [0.72, 5.0, 37.33], [6.84, 7.02, 37.07], [2.56, 7.02, 37.07], [4.39, 5.0, 36.82], [2.43, 7.01, 34.31], [-0.0, 4.99, 33.91], [4.24, 4.98, 33.99], [6.08, 6.95, 33.91], [4.15, 5.12, 31.12], [1.78, 2.94, 30.92], [5.95, 2.93, 30.65], [7.49, 5.24, 30.16]], "largest_force_eV_per_A": 0.046}, "run_times": ["structure search with the learned potential PET-MAD and D3 (216 atoms): 233 s on 16 vCPUs (AMD EPYC).", "r²SCAN+rVV10 potentials and edges of a bulk crystal in our DFT code, 2 runs (3 to 4 atoms): 5 to 6 s each on 16 vCPUs (AMD EPYC, Intel Xeon).", "HSE06 band edges of a bulk crystal in our DFT code, 2 runs (3 to 4 atoms): 7 to 17 s each on 16 vCPUs (AMD EPYC).", "r²SCAN+rVV10 relaxation of a slab in our DFT code, 3 runs (84 to 216 atoms): 93 to 888 s each on 16 vCPUs (AMD EPYC, Intel Xeon).", "r²SCAN+rVV10 single point of a slab in our DFT code, 3 runs (84 to 216 atoms): 63 to 501 s each on 16 vCPUs (AMD EPYC, Intel Xeon)."]}